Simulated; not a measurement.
{"material": "amorphous As₁₉Ge₆Se₇₅", "family": "chalcogenide glasses", "design": {"Ge": 6, "As": 19, "Sb": 0, "Si": 0, "Ga": 0, "chalcogens": {"Se": 100}}, "nominal_atomic_percent": {"As": 19, "Ge": 6, "Se": 75.0}, "method": "One small cell of this glass, which a learned potential quenched from the melt. r²SCAN-D3 in the DFT code relaxed the atoms without spin, in a cell whose volume the potential had set, and HSE06 was run on the result. A gap lies between a cell's highest filled and lowest empty levels at Γ. The gap without tail states leaves about four orbitals per hundred atoms out of each band. The formation energy is from the elements' crystals, with no correction. The quench is many orders of magnitude faster than any real melt's, and the glass has no hydrogen or pores, so a deposited film may be denser or lighter. This composition may crystallise or unmix when it is really melted. In tests r²SCAN-D3 lowered the potential's resting cells by 20 to 75 meV/atom, so the potential's structures are approximate.", "check_against_measurements": "None of these values has been checked against measurements.", "atoms_in_the_cell": {"As": 14, "Ge": 5, "Se": 59}, "shows_crystalline_order": false, "formation_energy_ev_per_atom": -0.02, "r2scan_gap_ev": 1.093, "r2scan_gap_without_tail_states_ev": 1.63, "hse06_gap_ev": 1.69, "hse06_gap_without_tail_states_ev": 2.21, "relaxation": {"converged": true, "steps": 41, "energy_change_ev": -3.293, "largest_force_left_ev_per_angstrom": 0.032}, "structure_from_the_learned_potential": {"cubic_cell_side_angstrom": 13.469, "positions_angstrom": {"As": [[0.547, 3.538, 11.43], [0.899, 5.339, 5.504], [3.595, 0.126, 3.088], [9.804, 7.336, 3.029], [1.596, 9.923, 11.201], [9.975, 1.918, 6.302], [3.925, 12.973, 8.037], [6.278, 3.397, 10.292], [7.534, 1.923, 0.021], [2.568, 5.495, 0.031], [6.461, 10.615, 8.491], [6.461, 6.941, 7.965], [12.701, 8.9, 5.607], [13.192, 7.046, 10.159]], "Ge": [[8.707, 4.309, 4.05], [0.888, 0.436, 8.091], [8.261, 12.775, 10.929], [3.221, 10.731, 0.914], [11.199, 2.687, 13.02]], "Se": [[6.058, 12.068, 10.393], [4.268, 12.891, 0.861], [9.062, 9.564, 11.975], [3.676, 9.505, 12.402], [5.204, 12.561, 4.618], [6.743, 5.032, 2.891], [6.121, 8.155, 5.871], [9.889, 11.112, 10.389], [4.757, 2.263, 3.04], [5.648, 1.78, 11.957], [2.262, 13.301, 6.276], [12.853, 10.586, 8.781], [2.114, 3.149, 13.198], [10.269, 10.068, 0.464], [5.032, 5.419, 10.936], [12.409, 6.566, 6.222], [8.638, 9.972, 5.194], [4.557, 2.639, 8.688], [8.848, 1.204, 9.592], [0.709, 8.658, 3.702], [13.053, 13.191, 3.966], [13.315, 1.112, 2.092], [0.901, 9.725, 7.181], [4.989, 5.381, 13.292], [12.256, 12.791, 8.139], [4.065, 9.402, 2.696], [0.059, 8.327, 12.181], [2.787, 5.552, 2.453], [8.727, 0.187, 7.477], [7.107, 12.63, 3.257], [11.344, 5.703, 10.984], [1.652, 5.644, 10.361], [0.45, 2.797, 8.134], [12.412, 4.858, 12.956], [7.479, 7.198, 2.255], [2.459, 10.079, 4.283], [7.647, 10.345, 3.067], [11.037, 7.9, 1.014], [4.105, 10.562, 7.938], [4.094, 6.446, 8.022], [3.86, 3.078, 5.061], [9.035, 3.318, 12.209], [13.348, 3.159, 5.879], [11.099, 1.845, 1.782], [8.496, 13.171, 13.273], [12.469, 1.362, 11.618], [0.862, 10.983, 1.125], [0.579, 5.068, 3.082], [2.311, 13.222, 9.849], [11.409, 11.645, 3.253], [6.578, 8.563, 9.753], [3.978, 7.117, 5.769], [9.08, 3.718, 7.653], [5.632, 2.904, 6.614], [10.252, 11.688, 5.32], [0.712, 11.841, 12.413], [10.524, 5.056, 2.736], [8.541, 1.983, 4.369], [8.936, 5.485, 6.12]]}}, "structure_relaxed_by_dft": {"cubic_cell_side_angstrom": 13.469, "positions_angstrom": {"As": [[0.714, 2.93, 11.528], [1.107, 5.208, 5.481], [3.275, 0.306, 3.186], [9.814, 7.329, 2.724], [1.956, 9.72, 11.158], [9.449, 1.732, 6.348], [4.032, 13.4, 8.287], [6.217, 3.725, 9.855], [7.21, 2.157, 13.221], [2.539, 5.079, 0.002], [6.445, 10.777, 8.461], [5.867, 7.004, 8.26], [12.865, 8.636, 5.822], [0.528, 6.609, 10.065]], "Ge": [[8.494, 4.692, 4.247], [0.832, 0.587, 8.238], [8.45, 12.812, 10.928], [3.151, 10.708, 1.049], [10.806, 2.481, 12.806]], "Se": [[6.227, 12.139, 10.431], [3.966, 12.955, 1.034], [8.881, 9.728, 12.603], [3.964, 9.797, 12.48], [4.749, 12.568, 4.753], [6.687, 5.683, 2.984], [6.296, 7.972, 6.064], [9.799, 10.85, 10.755], [4.695, 2.223, 2.808], [5.629, 1.992, 11.373], [2.416, 0.375, 6.513], [12.903, 10.566, 8.88], [1.97, 2.712, 0.07], [10.52, 9.983, 0.802], [5.503, 5.722, 11.189], [12.593, 6.284, 6.325], [8.728, 10.074, 4.976], [4.337, 3.261, 8.361], [9.356, 1.051, 9.56], [0.989, 8.323, 4.045], [13.062, 13.257, 3.55], [12.44, 0.105, 1.313], [0.96, 9.591, 7.408], [4.976, 5.058, 13.356], [12.344, 12.706, 8.118], [4.005, 9.36, 2.812], [0.792, 7.812, 12.129], [2.77, 5.664, 2.354], [7.643, 0.96, 7.781], [6.819, 12.883, 3.685], [11.872, 5.536, 10.503], [1.98, 4.69, 10.366], [13.069, 2.629, 7.898], [12.494, 4.495, 12.527], [7.937, 6.814, 1.299], [2.558, 10.131, 4.458], [7.64, 10.84, 3.005], [11.42, 7.827, 1.019], [4.08, 10.961, 8.052], [3.476, 7.358, 7.775], [4.416, 3.755, 4.6], [8.869, 3.736, 12.354], [0.164, 2.979, 5.636], [11.154, 2.111, 1.638], [8.21, 13.439, 13.221], [11.586, 0.848, 11.459], [0.774, 10.542, 1.008], [0.634, 4.919, 3.102], [2.314, 0.171, 10.04], [12.022, 11.305, 4.247], [6.515, 8.709, 9.74], [4.254, 6.808, 5.586], [10.097, 3.916, 7.172], [5.74, 2.818, 6.45], [10.107, 11.793, 5.621], [0.679, 11.413, 12.314], [10.533, 5.05, 3.106], [8.201, 2.333, 4.391], [8.531, 5.527, 6.468]]}}, "run_times": ["a learned potential's quench at 0.5 K/ps in LAMMPS, 4 melts to a run, 4 runs (400 atoms): 6,882 to 7,245 s each on 4 vCPUs (AMD EPYC).", "a learned potential's quench of 6 small cells in LAMMPS (83 atoms): 278 s on 4 vCPUs (AMD EPYC).", "r²SCAN-D3 relaxation, 6 runs (78 to 83 atoms): 254 to 652 s each on 16 vCPUs (AMD EPYC, Intel Xeon).", "r²SCAN-D3 single point, 6 runs (78 to 83 atoms): 10 to 30 s each on 16 vCPUs (AMD EPYC, Intel Xeon).", "HSE06 single point, 6 runs (78 to 83 atoms): 36 to 70 s each on 16 vCPUs (AMD EPYC, Intel Xeon)."]}